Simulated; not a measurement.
{"series": "Adsorption of O on layered materials", "what_changes": "the material", "about": "These values are gathered from the members' own records, and the series may have further members that aren't given here. A pair of members is compared in the methods that have both. The methods disagree on it if two put it in opposite orders, each by more than any stated margin, and it's otherwise too close to tell if one is within that margin. Signs are counted likewise. A percentage is null where the mean size is within the margin. Agreement between methods doesn't show that they're right.", "quantities": [{"quantity": "adsorption energy, in eV", "methods_and_checks": ["Plane-wave PAW DFT, with one adsorbate in a periodic slab's cell. A learned potential proposed the poses, r²SCAN+rVV10 relaxed the best, and the other functionals took its lowest structure, which they relaxed again on metals and left as it was elsewhere, so another form may be lower in them. Each value is for the lowest structure found in which the adsorbate stays whole, counted from the clean slab and the free adsorbate, and is negative for binding. A member that reacted in every start, or in effect in its lowest structure, is missing. Reactions weren't searched for and no barrier was calculated, so a member with no remark on a lower product may be only metastable too. Members can also differ in their cell, as each one's coverage shows, and unlike surfaces in their slab's thickness and in how fully they're ended."], "members": [{"member": "a free sheet of graphene", "note": "0.8 per nm²; O bonded to the surface's C at 1.45 Å; its class is unchecked against measurements", "r²SCAN+rVV10": -1.77, "rev-vdW-DF2": -2.14, "RPBE-D3": -1.78}, {"member": "graphite(0001)", "note": "0.8 per nm²; O bonded to the surface's C at 1.45 Å; its class is unchecked against measurements", "r²SCAN+rVV10": -1.74, "rev-vdW-DF2": -2.09, "RPBE-D3": -1.71}, {"member": "a free monolayer of h-BN", "note": "0.7 per nm²; O bonded to the surface's B at 1.46 Å; its class is unchecked against measurements", "r²SCAN+rVV10": -1.61, "rev-vdW-DF2": -1.96, "RPBE-D3": -1.62, "HSE06-D3": -1.46, "ωB97M-V": -1.51}, {"member": "a free monolayer of MoS₂", "note": "0.7 per nm²; O bonded to the surface's S at 1.47 Å; its class is unchecked against measurements", "r²SCAN+rVV10": -3.4, "rev-vdW-DF2": -3.64, "RPBE-D3": -3.4, "HSE06-D3": -3.21, "ωB97M-V": -3.06}, {"member": "a free monolayer of MoSe₂", "note": "0.7 per nm²; O bonded to the surface's Mo at 1.98 Å, reaching below the outermost atoms; its class is unchecked against measurements", "r²SCAN+rVV10": -2.74, "rev-vdW-DF2": -3.13, "RPBE-D3": -2.28, "HSE06-D3": -2.29, "ωB97M-V": -2.38}, {"member": "a free monolayer of WS₂", "note": "0.7 per nm²; O bonded to the surface's S at 1.47 Å; its class is unchecked against measurements", "r²SCAN+rVV10": -3.25, "rev-vdW-DF2": -3.49, "RPBE-D3": -3.23, "HSE06-D3": -3.06, "ωB97M-V": -2.9}, {"member": "a free monolayer of WSe₂", "note": "0.7 per nm²; O bonded to the surface's W at 1.99 Å, reaching below the outermost atoms; its class is unchecked against measurements", "r²SCAN+rVV10": -3.16, "rev-vdW-DF2": -3.51, "RPBE-D3": -2.66, "HSE06-D3": -2.73, "ωB97M-V": -2.88}], "agreement": {"margin": 0.05, "all methods": {"on_each_member's_sign": {"agree": 7, "disagree": 0}, "on_each_pair's_order": {"agree": 19, "disagree": 0, "too_close_to_tell": 2}}, "rev-vdW-DF2 against r²SCAN+rVV10": {"on_each_member's_sign": {"agree": 7, "disagree": 0}, "on_each_pair's_order": {"agree": 19, "disagree": 0, "too_close_to_tell": 2}, "mean_difference": -0.327, "mean_absolute_difference_as_percent_of_the_mean_size": 13.0, "mean_absolute_difference_in_changes_between_members_as_percent_of_their_mean_size": 7.3}, "RPBE-D3 against r²SCAN+rVV10": {"on_each_member's_sign": {"agree": 7, "disagree": 0}, "on_each_pair's_order": {"agree": 20, "disagree": 0, "too_close_to_tell": 1}, "mean_difference": 0.141, "mean_absolute_difference_as_percent_of_the_mean_size": 5.8, "mean_absolute_difference_in_changes_between_members_as_percent_of_their_mean_size": 25.6}, "HSE06-D3 against r²SCAN+rVV10": {"on_each_member's_sign": {"agree": 5, "disagree": 0}, "on_each_pair's_order": {"agree": 10, "disagree": 0}, "mean_difference": 0.282, "mean_absolute_difference_as_percent_of_the_mean_size": 10.0, "mean_absolute_difference_in_changes_between_members_as_percent_of_their_mean_size": 20.5}, "ωB97M-V against r²SCAN+rVV10": {"on_each_member's_sign": {"agree": 5, "disagree": 0}, "on_each_pair's_order": {"agree": 9, "disagree": 0, "too_close_to_tell": 1}, "mean_difference": 0.286, "mean_absolute_difference_as_percent_of_the_mean_size": 10.1, "mean_absolute_difference_in_changes_between_members_as_percent_of_their_mean_size": 14.4}}}]}